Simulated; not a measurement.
{"material": "I4/mmm Ca₄Sb₂O(001) on Cm AlGa₃N₄(010) [wurtzite (11-20)]", "family": "junctions of semiconductors and insulators", "design": {"substrate": "AlGa3N4", "film": "Ca4Sb2O", "fit": 1}, "method": "One abrupt interface between two stoichiometric slabs in vacuum, at 0 K, with the film strained to the substrate. Indices are on the axes of each space group's standard setting. Each crystal was relaxed beforehand in r²SCAN+rVV10 in VASP. The learned potential PET-MAD ranked its faces and endings, and with D3 chose the arrangement, and but for magnetic metals and some other magnets set the film's thinning and inner displacements and each slab's far face, which DFT holds as they are. r²SCAN+rVV10 in our DFT code (PAW, 480 eV, dipole correction) relaxed up to 6 Å on each side of the interface, and the same atoms of each slab alone, for up to three pairs of endings. The values are those of the pair with the highest work of separation less the cost of its two cuts, which is the potential's less what the bare slabs gain in DFT. Band edges are those of the unstrained bulk crystals in HSE06, plus any spin–orbit shift from r²SCAN in VASP, lined up by the atoms' potentials in each slab's middle, and followed to the interface along any field there.", "check_against_measurements": {"summary": "The valence offsets were compared with published measurements on 103 pairs, whatever face was measured, and the conduction offsets on 40, many of them derived from measured gaps. They were 0.91 and 0.93 eV off (root mean square). Half of the valence offsets were within 0.38 eV, but 19 missed by over 1 eV, and the worst by 3.9 eV. Sorted afterwards, those with a face that is said to be made neutral by a partly filled plane, or with a warning of a field, did no better than predicting no change, and those with a gap of over 6 eV were about 1.2 eV off. The work and the dipole are unchecked. About a fifth of the library was added after this comparison: most of its magnets, ordered alloys and semimetals, every crystal of over 24 atoms, and those with Pr, Nd or a noble gas.", "properties": {"valence offset": {"bar": "missed, with a mean error in a change of 0.92 eV, against a bar of 0.35 and 1.76 for predicting no change", "least_change_taken_as_resolved": "0.95 eV"}, "conduction offset": {"bar": "missed, with a mean error in a change of 0.70 eV, against a bar of 0.35 and 1.42 for predicting no change", "least_change_taken_as_resolved": "0.95 eV"}}}, "known_limit": "Our DFT code often warns that a k-mesh, which is shifted off Γ, lacks the crystal's symmetry. For 107 bulk crystals with that warning, the HSE06 gaps were within 0.1 eV of VASP's. Its effect on the slabs is untested.", "warnings": ["AlGa₃N₄ is a small ordered cell, which stands for a crystal whose mixed atoms are usually disordered. Its gap and band edges may differ from a random one's by a few tenths of an eV.", "Nothing tests how far the two crystals would react in time, or whether this interface could be grown. Other faces, endings or oxygen contents can give very different values."], "caution": "Some of these results are doubtful; see the notes after them.", "substrate": {"formula": "AlGa3N4", "space_group": "Cm", "lattice_lengths_A": [11.642, 3.161, 5.475], "face": "(010)", "cells_in_the_ending": 1, "outer_planes_before_relaxing": "AlGa₃N₄, AlGa₃N₄ at 1.6 Å", "on_the_relaxed_bare_face": "each element's outermost atom lies at a depth of 0.0 Å for N, 0.2 Å for Ga and 0.3 Å for Al", "hse06_gap_eV": 3.73, "r2scan_rvv10_gap_without_spin_orbit_coupling_eV": 2.87, "spin_orbit_coupling_included": true, "bare_ionisation_energy_eV": 6.68, "bare_electron_affinity_eV": 2.95}, "film": {"formula": "Ca4Sb2O", "space_group": "I4/mmm", "lattice_lengths_A": [4.679, 4.679, 16.253], "face": "(001)", "cells_in_the_ending": 1, "outer_planes_before_relaxing": "Ca, Sb at 0.4 Å, Ca₂O at 2.7 Å", "on_the_relaxed_bare_face": "each element's outermost atom lies at a depth of 0.0 Å for Ca, 0.2 Å for Sb and 2.4 Å for O", "note": "The lattice lengths are the unstrained crystal's, and the bare levels the strained film's.", "hse06_gap_eV": 1.36, "r2scan_rvv10_gap_without_spin_orbit_coupling_eV": 1.24, "spin_orbit_coupling_included": true, "bare_ionisation_energy_eV": 4.11, "bare_electron_affinity_eV": 2.74}, "fit": "5 cells of Ca₄Sb₂O(001) on 2 of AlGa₃N₄(010), with [120] along [101], in 112.5 Å² and 297 atoms; the film is strained by +4.7% and −1.8% in the plane and −0.5% along its normal", "values": {"valence_offset_eV": 1.99, "conduction_offset_eV": -0.38, "work_of_separation_J_per_m2": 0.91, "shortest_distance_across_A": 2.36, "interface_dipole_eV": -0.59, "alignment": "straddling (type I), with the lower conduction edge in Ca₄Sb₂O and the higher valence edge in Ca₄Sb₂O"}, "standard_errors": {}, "definitions": {"valence_offset_eV": "The film's valence edge less the substrate's.", "conduction_offset_eV": "The film's conduction edge less the substrate's.", "work_of_separation_J_per_m2": "The energy to part the interface into two relaxed slabs, with the film still strained.", "shortest_distance_across_A": "The shortest distance between an atom of the substrate and one of the film.", "interface_dipole_eV": "How far joining raises the film's levels against the substrate's, from where a common vacuum level puts them."}, "search": ["the learned potential PET-MAD, with D3's dispersion, relaxed 32 placings, and has a work of separation of 0.99 J/m² for this one", "AlGa₃N₄ ends, before relaxing and in one cell of its face, in AlGa₃N₄, AlGa₃N₄ at 1.6 Å", "Ca₄Sb₂O ends, before relaxing and in one cell of its face, in Ca, Sb at 0.4 Å, Ca₂O at 2.7 Å", "AlGa₃N₄'s indices are on its ordered cell's axes, and its (010) is the (11-20) face of its parent wurtzite"], "other_endings": [], "bonding": "shortest distance across 2.36 Å (Ca–N, the film's atom first); contacts within 1.17 times their covalent radii and 0.7 Å of both atoms' shortest: Ca–N 5.3 per nm² at 2.36–2.89 Å, Sb–Ga 3.6 per nm² at 2.76–2.93 Å, Ca–Ga 1.8 per nm² at 2.98–3.02 Å, Ca–Al 0.9 per nm² at 3.12 Å", "structure": {"cell_A": [[0.001, 10.274, 0.0], [-10.951, 0.0, 0.0], [0.0, 0.0, 56.0]], "symbols": "Ga Ga Ga Al N N N N Ga Ga Ga Al N N N N Ga Ga Ga Al N N N N Ga Ga Ga Al N N N N Ga Ga Ga Al N N N N Ga Ga Ga Al N N N N Ga Ga Ga Al N N N N Ga Ga Ga Al N N N N Ga Ga Ga Al N N N N Ga Ga Ga Al N N N N Ga Ga Ga Al N N N N Ga Ga Ga Al N N N N Ga Ga Ga Al N N N N Ga Ga Ga Al N N N N Ga Ga Ga Al N N N N Ga Ga Ga Al N N N N Ga Ga Ga Al N N N N Ga Ga Ga Al N N N N Ga Ga Ga Al N N N N Ga Ga Ga Al N N N N Ga Ga Ga Al N N N N Ga Ga Ga Al N N N N Ga Ga Ga Al N N N N Ga Ga Ga Al N N N N Ca Sb Ca Ca O Sb Ca Ca Sb Ca Ca O Sb Ca Ca Sb Ca Ca O Sb Ca Ca Sb Ca Ca O Sb Ca Ca Sb Ca Ca O Sb Ca Ca Sb Ca Ca O Sb Ca Ca Sb Ca Ca O Sb Ca Ca Sb Ca Ca O Sb Ca Ca Sb Ca Ca O Sb Ca Ca Sb Ca Ca O Sb Ca Ca Sb Ca Ca O Sb Ca Ca Sb Ca Ca O Sb Ca Ca Sb Ca Ca O Sb Ca Ca Sb Ca Ca O Sb Ca Ca Sb Ca Ca O Sb Ca", "substrate_atoms": 192, "positions_from_the_learned_potential_A": [[-2.94, 5.03, 7.73], [-4.39, 2.45, 7.75], [-2.92, 10.17, 7.73], [-4.38, 7.61, 7.76], [-2.72, 3.22, 7.59], [-4.6, 0.65, 7.48], [-2.76, 8.36, 7.54], [-4.57, 5.85, 7.52], [-0.03, 0.0, 9.05], [-1.81, 7.72, 9.06], [-5.49, 5.15, 9.05], [-1.81, 2.59, 9.08], [-5.44, 8.32, 9.11], [-1.83, 5.78, 9.09], [-0.04, 3.2, 9.1], [-1.83, 0.69, 9.09], [-2.74, 5.14, 10.7], [-4.56, 2.58, 10.71], [-2.74, 0.01, 10.71], [-4.55, 7.72, 10.71], [-2.69, 3.17, 10.69], [-4.58, 0.63, 10.67], [-2.76, 8.34, 10.68], [-4.57, 5.81, 10.68], [0.0, 10.27, 12.26], [-1.82, 7.72, 12.26], [-5.47, 5.16, 12.26], [-1.82, 2.59, 12.26], [-5.43, 8.31, 12.26], [-1.82, 5.77, 12.26], [-0.03, 3.21, 12.26], [-1.82, 0.69, 12.26], [-2.74, 5.14, 13.84], [-4.56, 2.58, 13.84], [-2.73, 0.02, 13.84], [-4.56, 7.72, 13.84], [-2.7, 3.17, 13.84], [-4.56, 0.64, 13.84], [-2.77, 8.34, 13.84], [-4.55, 5.83, 13.84], [0.0, 10.27, 15.43], [-1.82, 7.72, 15.43], [-5.47, 5.16, 15.43], [-1.82, 2.59, 15.43], [-5.43, 8.31, 15.43], [-1.82, 5.77, 15.43], [-0.03, 3.21, 15.43], [-1.82, 0.69, 15.43], [-2.74, 5.14, 17.01], [-4.56, 2.58, 17.01], [-2.73, 0.02, 17.01], [-4.56, 7.72, 17.01], [-2.7, 3.17, 17.01], [-4.56, 0.64, 17.01], [-2.77, 8.34, 17.01], [-4.55, 5.83, 17.01], [0.0, 10.27, 18.59], [-1.82, 7.72, 18.59], [-5.47, 5.16, 18.59], [-1.82, 2.59, 18.59], [-5.43, 8.31, 18.59], [-1.82, 5.77, 18.59], [-0.03, 3.21, 18.59], [-1.82, 0.69, 18.59], [-2.73, 5.16, 20.18], [-4.56, 2.58, 20.15], [-2.75, 0.02, 20.17], [-4.56, 7.72, 20.18], [-2.71, 3.19, 20.14], [-4.58, 0.63, 20.2], [-2.77, 8.34, 20.2], [-4.54, 5.82, 20.18], [-0.06, 0.0, 21.69], [-1.84, 7.75, 21.8], [-5.42, 5.14, 21.77], [-1.85, 2.61, 21.68], [-5.41, 8.29, 21.79], [-1.81, 5.8, 21.79], [-0.06, 3.22, 21.66], [-1.88, 0.7, 21.8], [-2.69, 5.23, 23.42], [-4.58, 2.56, 23.37], [-2.84, 0.03, 23.41], [-4.58, 7.73, 23.44], [-2.76, 3.26, 23.27], [-4.67, 0.6, 23.46], [-2.78, 8.36, 23.46], [-4.51, 5.82, 23.41], [-0.29, 0.02, 24.65], [-1.69, 7.79, 25.02], [-5.39, 4.98, 24.9], [-1.61, 2.6, 24.51], [-5.55, 8.27, 24.96], [-1.67, 5.87, 25.01], [-0.01, 3.32, 24.65], [-1.93, 0.88, 24.95], [-8.41, 5.03, 7.73], [-9.87, 2.45, 7.75], [-8.39, 10.17, 7.73], [-9.86, 7.61, 7.76], [-8.2, 3.22, 7.59], [-10.07, 0.65, 7.48], [-8.24, 8.36, 7.54], [-10.05, 5.85, 7.52], [-5.5, 0.0, 9.05], [-7.28, 7.72, 9.06], [-0.01, 5.15, 9.05], [-7.29, 2.59, 9.08], [-10.91, 8.32, 9.11], [-7.3, 5.78, 9.09], [-5.52, 3.2, 9.1], [-7.3, 0.69, 9.09], [-8.22, 5.14, 10.7], [-10.03, 2.58, 10.71], [-8.21, 0.01, 10.71], [-10.03, 7.72, 10.71], [-8.17, 3.17, 10.69], [-10.05, 0.63, 10.67], [-8.24, 8.34, 10.68], [-10.04, 5.81, 10.68], [-5.47, 10.27, 12.26], [-7.3, 7.72, 12.26], [-10.94, 5.16, 12.26], [-7.3, 2.59, 12.26], [-10.91, 8.31, 12.26], [-7.3, 5.77, 12.26], [-5.51, 3.21, 12.26], [-7.29, 0.69, 12.26], [-8.21, 5.14, 13.84], [-10.04, 2.58, 13.84], [-8.2, 0.02, 13.84], [-10.03, 7.72, 13.84], [-8.17, 3.17, 13.84], [-10.04, 0.64, 13.84], [-8.25, 8.34, 13.84], [-10.03, 5.83, 13.84], [-5.47, 10.27, 15.43], [-7.3, 7.72, 15.43], [-10.94, 5.16, 15.43], [-7.3, 2.59, 15.43], [-10.91, 8.31, 15.43], [-7.3, 5.77, 15.43], [-5.51, 3.21, 15.43], [-7.29, 0.69, 15.43], [-8.21, 5.14, 17.01], [-10.04, 2.58, 17.01], [-8.2, 0.02, 17.01], [-10.03, 7.72, 17.01], [-8.17, 3.17, 17.01], [-10.04, 0.64, 17.01], [-8.25, 8.34, 17.01], [-10.03, 5.83, 17.01], [-5.47, 10.27, 18.59], [-7.3, 7.72, 18.59], [-10.94, 5.16, 18.59], [-7.3, 2.59, 18.59], [-10.91, 8.31, 18.59], [-7.3, 5.77, 18.59], [-5.51, 3.21, 18.59], [-7.29, 0.69, 18.59], [-8.2, 5.14, 20.16], [-10.03, 2.58, 20.12], [-8.21, 0.0, 20.15], [-10.03, 7.73, 20.16], [-8.18, 3.18, 20.13], [-10.04, 0.64, 20.16], [-8.24, 8.33, 20.19], [-10.01, 5.84, 20.14], [-5.49, 10.25, 21.78], [-7.27, 7.69, 21.76], [-10.93, 5.18, 21.67], [-7.28, 2.56, 21.63], [-10.92, 8.33, 21.73], [-7.25, 5.76, 21.74], [-5.5, 3.18, 21.74], [-7.31, 0.66, 21.74], [-8.12, 5.1, 23.32], [-10.01, 2.59, 23.2], [-8.28, 10.21, 23.27], [-10.02, 7.78, 23.32], [-8.19, 3.16, 23.18], [-10.09, 0.67, 23.28], [-8.22, 8.27, 23.38], [-9.91, 5.89, 23.24], [-5.72, 10.17, 25.01], [-7.3, 7.46, 24.94], [-0.04, 5.13, 24.52], [-7.15, 2.31, 24.41], [-10.87, 8.51, 24.82], [-7.21, 5.56, 24.93], [-5.62, 3.1, 24.88], [-7.51, 0.61, 24.86], [-2.9, 1.63, 48.52], [-6.18, 0.6, 48.29], [-8.37, 1.63, 46.01], [-7.28, 8.82, 46.02], [-9.47, 9.85, 46.08], [-6.18, 0.6, 43.77], [-9.47, 9.85, 43.35], [-6.18, 0.6, 40.59], [-9.47, 9.85, 40.18], [-7.28, 8.82, 37.93], [-8.37, 1.63, 37.93], [-6.18, 0.6, 37.93], [-9.47, 9.85, 35.68], [-6.18, 0.6, 35.26], [-2.9, 1.63, 32.51], [-6.18, 0.6, 32.09], [-3.98, 9.83, 29.96], [-5.1, 2.69, 29.84], [-2.87, 1.61, 29.87], [-5.96, 0.59, 27.72], [-8.85, 10.04, 26.6], [-7.28, 3.68, 48.52], [-10.56, 2.66, 48.29], [-1.8, 3.68, 46.01], [-0.71, 0.6, 46.02], [-2.9, 1.63, 46.08], [-10.56, 2.66, 43.77], [-2.9, 1.63, 43.35], [-10.56, 2.66, 40.59], [-2.9, 1.63, 40.18], [-0.71, 0.6, 37.93], [-1.8, 3.68, 37.93], [-10.56, 2.66, 37.93], [-2.9, 1.63, 35.68], [-10.56, 2.66, 35.26], [-7.28, 3.68, 32.51], [-10.57, 2.66, 32.09], [-8.37, 1.64, 29.85], [-9.48, 4.7, 29.84], [-7.29, 3.72, 30.04], [-10.46, 2.58, 27.64], [-2.89, 1.37, 27.17], [-5.09, 7.79, 48.52], [-8.37, 6.77, 48.29], [-10.56, 7.79, 46.01], [-9.47, 4.71, 46.02], [-0.71, 5.74, 46.08], [-8.37, 6.77, 43.77], [-0.71, 5.74, 43.35], [-8.37, 6.76, 40.59], [-0.71, 5.74, 40.18], [-9.47, 4.71, 37.93], [-10.56, 7.79, 37.93], [-8.37, 6.77, 37.93], [-0.71, 5.74, 35.68], [-8.37, 6.77, 35.26], [-5.09, 7.79, 32.51], [-8.37, 6.77, 32.09], [-6.22, 5.76, 29.9], [-7.28, 8.85, 29.93], [-5.1, 7.78, 30.09], [-8.4, 7.02, 27.59], [-1.04, 5.66, 27.33], [-9.47, 9.85, 48.52], [-1.8, 8.82, 48.29], [-3.99, 9.85, 46.01], [-2.9, 6.76, 46.02], [-5.09, 7.79, 46.08], [-1.8, 8.82, 43.77], [-5.09, 7.79, 43.35], [-1.8, 8.82, 40.59], [-5.09, 7.79, 40.18], [-2.9, 6.77, 37.93], [-3.99, 9.85, 37.93], [-1.8, 8.82, 37.93], [-5.09, 7.79, 35.68], [-1.8, 8.82, 35.26], [-9.47, 9.85, 32.51], [-1.8, 8.82, 32.09], [-10.55, 7.83, 29.8], [-0.62, 0.58, 29.83], [-9.45, 9.86, 30.17], [-1.96, 8.69, 27.65], [-5.02, 7.83, 27.19], [-0.71, 5.74, 48.52], [-3.99, 4.71, 48.29], [-6.18, 5.74, 46.01], [-5.09, 2.65, 46.02], [-7.28, 3.68, 46.08], [-3.99, 4.71, 43.77], [-7.28, 3.68, 43.35], [-3.99, 4.71, 40.59], [-7.28, 3.68, 40.18], [-5.09, 2.66, 37.93], [-6.18, 5.74, 37.93], [-3.99, 4.71, 37.93], [-7.28, 3.68, 35.68], [-3.99, 4.71, 35.26], [-0.71, 5.74, 32.51], [-3.99, 4.71, 32.09], [-1.77, 3.61, 29.86], [-2.96, 6.74, 29.94], [-0.75, 5.72, 29.81], [-4.14, 4.73, 27.51], [-7.36, 4.12, 26.9]], "relaxed_positions_A": [[-2.94, 5.03, 7.73], [-4.39, 2.45, 7.75], [-2.92, 10.17, 7.73], [-4.38, 7.61, 7.76], [-2.72, 3.22, 7.59], [-4.6, 0.65, 7.48], [-2.76, 8.36, 7.54], [-4.57, 5.85, 7.52], [-0.03, 0.0, 9.05], [-1.81, 7.72, 9.06], [-5.49, 5.15, 9.05], [-1.81, 2.59, 9.08], [-5.44, 8.32, 9.11], [-1.83, 5.78, 9.09], [-0.04, 3.2, 9.1], [-1.83, 0.69, 9.09], [-2.74, 5.14, 10.7], [-4.56, 2.58, 10.71], [-2.74, 0.01, 10.71], [-4.55, 7.72, 10.71], [-2.69, 3.17, 10.69], [-4.58, 0.63, 10.67], [-2.76, 8.34, 10.68], [-4.57, 5.81, 10.68], [0.0, 10.27, 12.26], [-1.82, 7.72, 12.26], [-5.47, 5.16, 12.26], [-1.82, 2.59, 12.26], [-5.43, 8.31, 12.26], [-1.82, 5.77, 12.26], [-0.03, 3.21, 12.26], [-1.82, 0.69, 12.26], [-2.74, 5.14, 13.84], [-4.56, 2.58, 13.84], [-2.73, 0.02, 13.84], [-4.56, 7.72, 13.84], [-2.7, 3.17, 13.84], [-4.56, 0.64, 13.84], [-2.77, 8.34, 13.84], [-4.55, 5.83, 13.84], [0.0, 10.27, 15.43], [-1.82, 7.72, 15.43], [-5.47, 5.16, 15.43], [-1.82, 2.59, 15.43], [-5.43, 8.31, 15.43], [-1.82, 5.77, 15.43], [-0.03, 3.21, 15.43], [-1.82, 0.69, 15.43], [-2.74, 5.14, 17.01], [-4.56, 2.58, 17.01], [-2.73, 0.02, 17.01], [-4.56, 7.72, 17.01], [-2.7, 3.17, 17.01], [-4.56, 0.64, 17.01], [-2.77, 8.34, 17.01], [-4.55, 5.83, 17.01], [0.0, 10.27, 18.59], [-1.82, 7.72, 18.59], [-5.47, 5.16, 18.59], [-1.82, 2.59, 18.59], [-5.43, 8.31, 18.59], [-1.82, 5.77, 18.59], [-0.03, 3.21, 18.59], [-1.82, 0.69, 18.59], [-2.73, 5.16, 20.19], [-4.56, 2.57, 20.16], [-2.75, 0.02, 20.18], [-4.56, 7.72, 20.19], [-2.72, 3.19, 20.14], [-4.58, 0.63, 20.19], [-2.76, 8.34, 20.19], [-4.55, 5.82, 20.18], [-0.07, 0.0, 21.71], [-1.84, 7.75, 21.82], [-5.42, 5.14, 21.78], [-1.86, 2.62, 21.7], [-5.41, 8.29, 21.79], [-1.81, 5.8, 21.78], [-0.06, 3.23, 21.65], [-1.89, 0.7, 21.79], [-2.69, 5.23, 23.43], [-4.59, 2.55, 23.38], [-2.84, 0.04, 23.43], [-4.59, 7.73, 23.45], [-2.77, 3.26, 23.27], [-4.68, 0.6, 23.46], [-2.78, 8.37, 23.46], [-4.51, 5.82, 23.4], [-0.28, 0.05, 24.68], [-1.7, 7.81, 25.06], [-5.4, 4.99, 24.91], [-1.64, 2.63, 24.56], [-5.55, 8.27, 24.97], [-1.67, 5.88, 25.0], [-0.02, 3.34, 24.65], [-1.94, 0.89, 24.96], [-8.41, 5.03, 7.73], [-9.87, 2.45, 7.75], [-8.39, 10.17, 7.73], [-9.86, 7.61, 7.76], [-8.2, 3.22, 7.59], [-10.07, 0.65, 7.48], [-8.24, 8.36, 7.54], [-10.05, 5.85, 7.52], [-5.5, 0.0, 9.05], [-7.28, 7.72, 9.06], [-0.01, 5.15, 9.05], [-7.29, 2.59, 9.08], [-10.91, 8.32, 9.11], [-7.3, 5.78, 9.09], [-5.52, 3.2, 9.1], [-7.3, 0.69, 9.09], [-8.22, 5.14, 10.7], [-10.03, 2.58, 10.71], [-8.21, 0.01, 10.71], [-10.03, 7.72, 10.71], [-8.17, 3.17, 10.69], [-10.05, 0.63, 10.67], [-8.24, 8.34, 10.68], [-10.04, 5.81, 10.68], [-5.47, 10.27, 12.26], [-7.3, 7.72, 12.26], [-10.94, 5.16, 12.26], [-7.3, 2.59, 12.26], [-10.91, 8.31, 12.26], [-7.3, 5.77, 12.26], [-5.51, 3.21, 12.26], [-7.29, 0.69, 12.26], [-8.21, 5.14, 13.84], [-10.04, 2.58, 13.84], [-8.2, 0.02, 13.84], [-10.03, 7.72, 13.84], [-8.17, 3.17, 13.84], [-10.04, 0.64, 13.84], [-8.25, 8.34, 13.84], [-10.03, 5.83, 13.84], [-5.47, 10.27, 15.43], [-7.3, 7.72, 15.43], [-10.94, 5.16, 15.43], [-7.3, 2.59, 15.43], [-10.91, 8.31, 15.43], [-7.3, 5.77, 15.43], [-5.51, 3.21, 15.43], [-7.29, 0.69, 15.43], [-8.21, 5.14, 17.01], [-10.04, 2.58, 17.01], [-8.2, 0.02, 17.01], [-10.03, 7.72, 17.01], [-8.17, 3.17, 17.01], [-10.04, 0.64, 17.01], [-8.25, 8.34, 17.01], [-10.03, 5.83, 17.01], [-5.47, 10.27, 18.59], [-7.3, 7.72, 18.59], [-10.94, 5.16, 18.59], [-7.3, 2.59, 18.59], [-10.91, 8.31, 18.59], [-7.3, 5.77, 18.59], [-5.51, 3.21, 18.59], [-7.29, 0.69, 18.59], [-8.19, 5.14, 20.17], [-10.04, 2.58, 20.13], [-8.21, 0.0, 20.16], [-10.03, 7.73, 20.17], [-8.19, 3.18, 20.13], [-10.04, 0.64, 20.16], [-8.23, 8.33, 20.19], [-10.01, 5.84, 20.14], [-5.49, 10.25, 21.8], [-7.27, 7.69, 21.78], [-10.93, 5.18, 21.68], [-7.28, 2.57, 21.64], [-10.92, 8.33, 21.72], [-7.25, 5.75, 21.74], [-5.5, 3.18, 21.74], [-7.31, 0.66, 21.73], [-8.12, 5.1, 23.34], [-10.02, 2.59, 23.21], [-8.28, 10.21, 23.28], [-10.02, 7.79, 23.33], [-8.2, 3.15, 23.18], [-10.09, 0.67, 23.27], [-8.22, 8.28, 23.38], [-9.91, 5.89, 23.22], [-5.71, 10.18, 25.05], [-7.32, 7.46, 24.98], [-0.04, 5.14, 24.51], [-7.19, 2.33, 24.46], [-10.88, 8.52, 24.8], [-7.23, 5.56, 24.95], [-5.64, 3.11, 24.88], [-7.52, 0.61, 24.87], [-2.87, 1.62, 48.53], [-6.15, 0.6, 48.3], [-8.34, 1.62, 46.02], [-7.25, 8.82, 46.03], [-9.44, 9.84, 46.09], [-6.15, 0.6, 43.78], [-9.44, 9.85, 43.36], [-6.15, 0.6, 40.6], [-9.44, 9.85, 40.19], [-7.25, 8.82, 37.94], [-8.34, 1.63, 37.94], [-6.15, 0.6, 37.94], [-9.44, 9.85, 35.69], [-6.15, 0.6, 35.28], [-2.87, 1.63, 32.52], [-6.15, 0.6, 32.1], [-3.95, 9.83, 29.97], [-5.06, 2.69, 29.85], [-2.83, 1.6, 29.85], [-5.92, 0.61, 27.73], [-8.83, 10.06, 26.66], [-7.25, 3.68, 48.53], [-10.53, 2.65, 48.3], [-1.77, 3.68, 46.02], [-0.68, 0.6, 46.03], [-2.87, 1.62, 46.09], [-10.53, 2.65, 43.78], [-2.87, 1.63, 43.36], [-10.53, 2.65, 40.6], [-2.87, 1.63, 40.19], [-0.68, 0.6, 37.94], [-1.77, 3.68, 37.94], [-10.53, 2.65, 37.94], [-2.87, 1.63, 35.69], [-10.53, 2.65, 35.28], [-7.25, 3.68, 32.52], [-10.53, 2.65, 32.1], [-8.34, 1.64, 29.88], [-9.45, 4.7, 29.84], [-7.27, 3.73, 29.95], [-10.43, 2.54, 27.66], [-2.83, 1.36, 27.23], [-5.06, 7.79, 48.53], [-8.34, 6.76, 48.3], [-10.53, 7.79, 46.02], [-9.44, 4.71, 46.03], [-0.68, 5.73, 46.09], [-8.34, 6.76, 43.78], [-0.68, 5.74, 43.36], [-8.34, 6.76, 40.6], [-0.68, 5.74, 40.19], [-9.44, 4.71, 37.94], [-10.53, 7.79, 37.94], [-8.34, 6.76, 37.94], [-0.68, 5.74, 35.69], [-8.34, 6.76, 35.28], [-5.06, 7.79, 32.52], [-8.34, 6.76, 32.1], [-6.19, 5.77, 29.92], [-7.26, 8.86, 29.95], [-5.07, 7.78, 30.07], [-8.38, 7.05, 27.61], [-1.02, 5.65, 27.33], [-9.44, 9.84, 48.53], [-1.77, 8.82, 48.3], [-3.96, 9.84, 46.02], [-2.87, 6.76, 46.03], [-5.06, 7.79, 46.09], [-1.77, 8.82, 43.78], [-5.06, 7.79, 43.36], [-1.77, 8.82, 40.6], [-5.06, 7.79, 40.19], [-2.87, 6.76, 37.94], [-3.96, 9.85, 37.94], [-1.77, 8.82, 37.94], [-5.06, 7.79, 35.69], [-1.77, 8.82, 35.28], [-9.44, 9.85, 32.52], [-1.77, 8.82, 32.1], [-10.53, 7.83, 29.82], [-0.59, 0.57, 29.87], [-9.42, 9.85, 30.17], [-1.94, 8.67, 27.67], [-5.02, 7.84, 27.22], [-0.68, 5.73, 48.53], [-3.96, 4.71, 48.3], [-6.15, 5.73, 46.02], [-5.06, 2.65, 46.03], [-7.25, 3.68, 46.09], [-3.96, 4.71, 43.78], [-7.25, 3.68, 43.36], [-3.96, 4.71, 40.6], [-7.25, 3.68, 40.19], [-5.06, 2.65, 37.94], [-6.15, 5.74, 37.94], [-3.96, 4.71, 37.94], [-7.25, 3.68, 35.69], [-3.96, 4.71, 35.28], [-0.68, 5.74, 32.52], [-3.96, 4.71, 32.1], [-1.73, 3.6, 29.88], [-2.93, 6.73, 29.95], [-0.71, 5.7, 29.8], [-4.11, 4.74, 27.53], [-7.29, 4.09, 27.04]], "largest_force_eV_per_A": 0.035}, "notes_on_the_results": {"warnings": ["The crystals have begun to react or mix, and the values include that. These atoms have lost at least half of their shortest bonds to their own crystal, and are bonded to the other: 1 Ca of Ca₄Sb₂O (from O to N)."]}, "run_times": ["structure search with the learned potential PET-MAD and D3 (297 atoms): 767 s on 16 vCPUs (AMD EPYC).", "r²SCAN+rVV10 potentials and edges of a bulk crystal in our DFT code, 2 runs (7 to 8 atoms): 8 to 9 s each on 16 vCPUs (AMD EPYC, Intel Xeon).", "HSE06 band edges of a bulk crystal in our DFT code, 2 runs (7 to 8 atoms): 9 to 14 s each on 16 vCPUs (AMD EPYC, Intel Xeon).", "r²SCAN+rVV10 relaxation of a slab in our DFT code, 3 runs (105 to 297 atoms): 100 to 1,878 s each on 16 vCPUs (AMD EPYC, Intel Xeon).", "r²SCAN+rVV10 single point of a slab in our DFT code, 3 runs (105 to 297 atoms): 48 to 488 s each on 16 vCPUs (AMD EPYC, Intel Xeon)."]}